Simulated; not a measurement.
{"formula": "Cs2UO2Se2", "space_group": "C2/m", "property": "Bader charges", "method": {"name": "r²SCAN+rVV10, with Bader's analysis of the density", "program": "our DFT code", "known_error": "In our tests on over 100 crystals, our DFT code's and VASP's mean charges of an element differed by 0.01 e in the median, and by about 0.3 e at most, in perchlorates, where our DFT code's match a calculation with all the electrons."}, "notes": ["A Bader charge is not an oxidation state: in a salt it's usually smaller, and in an alloy it also counts how the atoms share the space.", "Our own script averages the atoms' charges, and gives any maximum of the density on a bond between two like atoms of a non-metal or metalloid to those atoms.", "The values leave out spin–orbit coupling.", "The remaining notes are on the crystal's structure and ground state.", "The gap in r²SCAN+rVV10 is typically 20 to 30% too narrow, by our tests.", "With spin–orbit coupling a gap in r²SCAN+rVV10 is usually too narrow, so it needn't be nearer the real one than the gap without."], "structure": {"cell": {"a": 13.687, "b": 4.272, "c": 8.036, "beta": 119.86}, "sites": [["Cs", "4i", 0.1784, 0, 0.7001], ["U", "2a", 0, 0, 0], ["O", "4i", 0.1475, 0, 0.0634], ["Se", "4i", 0.4581, 0, 0.7366]], "relaxed_in": "r²SCAN+rVV10", "starting_structure": "a guess, made by putting other elements into another crystal's structure, and relaxing or resizing it with learned potentials"}, "values": {"mean_charges_e": {"Cs": 0.83, "U": 2.58, "O": -1.03, "Se": -1.09}, "mean_basin_volumes_Å3": {"Cs": 37.2, "U": 17.3, "O": 16.8, "Se": 39.2}}, "ground_state": {"method": "r²SCAN+rVV10", "program": "our DFT code", "energy_above_hull_meV_per_atom": 0, "magnetic_order": "none"}, "run_times": {"this_property": ["Our DFT code, r²SCAN+rVV10 single point with Bader charges (7 atoms, 200 k-points): 55 s on 4 vCPUs (Intel Xeon)."]}}